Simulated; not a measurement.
{"series": "The (110) films of Cu (fcc), with H on the upper face", "what_changes": "the thickness", "about": "These values are gathered from the members' own records, and the series may have further members that aren't given here. A pair of members is compared in the methods that have both. The methods disagree on it if two put it in opposite orders, each by more than any stated margin, and it's otherwise too close to tell if one is within that margin. Signs are counted likewise. A percentage is null where the mean size is within the margin. Agreement between methods doesn't show that they're right.", "quantities": [{"quantity": "the ballistic conductance per area along [1-10], in 1/(fΩ m²)", "methods_and_checks": ["Plane-wave DFT in VASP, for perfect, free-standing cuts through the crystal, relaxed in r²SCAN, and scaled to each other method's lattice. The cover has one atom in every 2 repeats of the bare film, or 5.5 per nm². It's perfectly ordered, so it changes the bands but scatters nothing. Its atoms lie 4.4 Å apart, in rows that are 4.1 Å apart and run at 55° to [1-10] and 35° to [001]. Sizes are nominal. The ballistic conductance counts the open channels at 300 K, and isn't a resistivity. It hasn't been checked against measurements."], "members": [{"member": "0.76 nm, of Cu12H", "r²SCAN": 0.726, "PBEsol": 0.722, "RPBE": 0.723}, {"member": "1.14 nm, of Cu18H", "r²SCAN": 0.745, "PBEsol": 0.747, "RPBE": 0.715}], "agreement": {"margin": 0.04, "all methods": {"on_each_member's_sign": {"agree": 2, "disagree": 0}, "on_each_pair's_order": {"agree": 0, "disagree": 0, "too_close_to_tell": 1}}, "PBEsol against r²SCAN": {"on_each_member's_sign": {"agree": 2, "disagree": 0}, "on_each_pair's_order": {"agree": 0, "disagree": 0, "too_close_to_tell": 1}, "mean_difference": -0.001, "mean_absolute_difference_as_percent_of_the_mean_size": 0.4, "mean_absolute_difference_in_changes_between_members_as_percent_of_their_mean_size": null}, "RPBE against r²SCAN": {"on_each_member's_sign": {"agree": 2, "disagree": 0}, "on_each_pair's_order": {"agree": 0, "disagree": 0, "too_close_to_tell": 1}, "mean_difference": -0.0165, "mean_absolute_difference_as_percent_of_the_mean_size": 2.2, "mean_absolute_difference_in_changes_between_members_as_percent_of_their_mean_size": null}}}, {"quantity": "the ballistic conductance per area along [001], in 1/(fΩ m²)", "methods_and_checks": ["Plane-wave DFT in VASP, for perfect, free-standing cuts through the crystal, relaxed in r²SCAN, and scaled to each other method's lattice. The cover has one atom in every 2 repeats of the bare film, or 5.5 per nm². It's perfectly ordered, so it changes the bands but scatters nothing. Its atoms lie 4.4 Å apart, in rows that are 4.1 Å apart and run at 55° to [1-10] and 35° to [001]. Sizes are nominal. The ballistic conductance counts the open channels at 300 K, and isn't a resistivity. It hasn't been checked against measurements."], "members": [{"member": "0.76 nm, of Cu12H", "r²SCAN": 0.739, "PBEsol": 0.746, "RPBE": 0.697}, {"member": "1.14 nm, of Cu18H", "r²SCAN": 0.749, "PBEsol": 0.754, "RPBE": 0.707}], "agreement": {"margin": 0.03, "all methods": {"on_each_member's_sign": {"agree": 2, "disagree": 0}, "on_each_pair's_order": {"agree": 0, "disagree": 0, "too_close_to_tell": 1}}, "PBEsol against r²SCAN": {"on_each_member's_sign": {"agree": 2, "disagree": 0}, "on_each_pair's_order": {"agree": 0, "disagree": 0, "too_close_to_tell": 1}, "mean_difference": 0.006, "mean_absolute_difference_as_percent_of_the_mean_size": 0.8, "mean_absolute_difference_in_changes_between_members_as_percent_of_their_mean_size": null}, "RPBE against r²SCAN": {"on_each_member's_sign": {"agree": 2, "disagree": 0}, "on_each_pair's_order": {"agree": 0, "disagree": 0, "too_close_to_tell": 1}, "mean_difference": -0.042, "mean_absolute_difference_as_percent_of_the_mean_size": 5.6, "mean_absolute_difference_in_changes_between_members_as_percent_of_their_mean_size": null}}}, {"quantity": "the adsorption energy over half a molecule, in eV", "methods_and_checks": ["Plane-wave DFT in VASP, for perfect, free-standing cuts through the crystal, relaxed in r²SCAN, and scaled to each other method's lattice. The cover has one atom in every 2 repeats of the bare film, or 5.5 per nm². It's perfectly ordered, so it changes the bands but scatters nothing. Its atoms lie 4.4 Å apart, in rows that are 4.1 Å apart and run at 55° to [1-10] and 35° to [001]. Sizes are nominal. The ballistic conductance counts the open channels at 300 K, and isn't a resistivity. It hasn't been checked against measurements."], "members": [{"member": "0.76 nm, of Cu12H", "r²SCAN": -0.29, "PBEsol": -0.34, "RPBE": -0.06}, {"member": "1.14 nm, of Cu18H", "r²SCAN": -0.18, "PBEsol": -0.24, "RPBE": 0.03}], "agreement": {"margin": 0.03, "all methods": {"on_each_member's_sign": {"agree": 1, "disagree": 0, "too_close_to_tell": 1}, "on_each_pair's_order": {"agree": 1, "disagree": 0}}, "PBEsol against r²SCAN": {"on_each_member's_sign": {"agree": 2, "disagree": 0}, "on_each_pair's_order": {"agree": 1, "disagree": 0}, "mean_difference": -0.055, "mean_absolute_difference_as_percent_of_the_mean_size": 23.4, "mean_absolute_difference_in_changes_between_members_as_percent_of_their_mean_size": 9.1}, "RPBE against r²SCAN": {"on_each_member's_sign": {"agree": 1, "disagree": 0, "too_close_to_tell": 1}, "on_each_pair's_order": {"agree": 1, "disagree": 0}, "mean_difference": 0.22, "mean_absolute_difference_as_percent_of_the_mean_size": 93.6, "mean_absolute_difference_in_changes_between_members_as_percent_of_their_mean_size": 18.2}}}]}